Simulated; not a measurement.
{"formula": "Sr2Ca3Sb4", "space_group": "P2_1/c", "property": "lattice thermal conductivity", "of": {"temperature_K": 300}, "method": {"name": "the phonons' Boltzmann equation with three-phonon, four-phonon and isotope scattering, and wave-like tunnelling between branches, on forces from r²SCAN+rVV10", "program": "The DFT code, phono3py 4.13 and FourPhonon 1.3, with our own scripts for the force constants", "known_error": "In our test of r²SCAN near 300 K on 44 crystals that are bonded in three dimensions, it lay typically 13% above single crystals' measured values and 50% above polycrystals', and one in ten was off by a factor of 2."}, "notes": ["Sr and Ca are ordered here on sites with like surroundings, over which a real sample may mix them at random. The conductivity is the ordered model's. Scattering by disorder is left out, so the disordered alloy's may be several times lower, above all where it mixes unlike masses.", "The conductivity is a mean over directions, for the perfect lattice as it is at 0 K, whether or not that survives to this temperature.", "The force constants were fitted to the forces in 78 randomly displaced supercells, with Born charges found by perturbation theory with r²SCAN.", "The strongest bonds set the cubic forces' share, which says little of a loosely held atom.", "The carriers' medians are weighted by the heat that each mode carries, and that of the free path needn't be the product of the other two. These medians follow whichever modes still carry the heat, so more scattering can raise them.", "Branches are counted from the lowest at each wavevector.", "The phonons' mesh has 441 wavevectors, and a listed mode's share of the heat is that of all its equivalent wavevectors together. The modes nearest Γ also stand for the longer waves that the mesh misses, so their shares, and those of the lowest frequencies, depend on the mesh.", "Tunnelling between branches is in the conductivity, and is left out of the shares of the heat and of the medians.", "An element's sites are numbered in the order in which the structure lists them.", "Wavevectors q are in the reciprocal axes of the conventional cell.", "The values leave out spin–orbit coupling."], "caution": "The crystal's structure or ground state is in some doubt; see the notes after the results.", "values": {"conductivity_W_per_m_K": 0.86, "conductivity_by_axis_W_per_m_K": {"a": 0.82, "b": 0.86, "c": 0.85}, "principal_conductivities_W_per_m_K": [0.79, 0.86, 0.92], "isotopically_pure_conductivity_W_per_m_K": 0.86, "conductivity_in_100_nm_grains_W_per_m_K": 0.69, "conductivity_by_axis_within_one_100_nm_grain_W_per_m_K": {"a": 0.68, "b": 0.71, "c": 0.67}, "frequency_below_which_heat_is_carried_in_100_nm_grains_cm-1": {"50%": 39, "90%": 100}, "percent_of_heat_by_the_lowest_three_branches_in_100_nm_grains": 64, "lattice_thermal_diffusivity_mm2_per_s": 0.68, "isochoric_heat_capacity_MJ_per_m3_K": 1.26, "heat_carriers": {"median_free_path_nm": 17, "median_speed_km_per_s": 2.0, "median_lifetime_ps": 7.8, "percent_of_heat_capacity_that_carries_half_the_heat": 0.67}, "frequency_below_which_heat_is_carried_cm-1": {"50%": 32, "90%": 91}, "percent_of_heat_by_frequency_cm-1": {"0 to 20": 18, "20 to 40": 44, "40 to 60": 15, "60 to 80": 9, "80 to 100": 6, "100 to 120": 3, "over 120": 5}, "percent_of_heat_by_branch": {"1": 19, "2": 25, "3": 27, "4": 3, "5": 1, "6": 1, "7 to 54": 23}, "modes_that_carry_the_most_heat": [{"branch": 3, "at": "q = (0, 0, 1/9)", "equivalent_wavevectors": 2, "frequency_cm-1": 20, "speed_km_per_s": 4.2, "lifetime_ps": 46, "percent_of_heat": 5.5}, {"branch": 3, "at": "q = (0, 1/7, 0)", "equivalent_wavevectors": 2, "frequency_cm-1": 23, "speed_km_per_s": 3.9, "lifetime_ps": 22, "percent_of_heat": 3.0}, {"branch": 3, "at": "q = (1/7, 0, 0)", "equivalent_wavevectors": 2, "frequency_cm-1": 22, "speed_km_per_s": 3.8, "lifetime_ps": 19, "percent_of_heat": 2.2}, {"branch": 3, "at": "q = (0, 1/7, 1/9)", "equivalent_wavevectors": 4, "frequency_cm-1": 30, "speed_km_per_s": 3.8, "lifetime_ps": 11, "percent_of_heat": 2.2}, {"branch": 3, "at": "q = (1/7, 0, −1/9)", "equivalent_wavevectors": 2, "frequency_cm-1": 21, "speed_km_per_s": 3.4, "lifetime_ps": 19, "percent_of_heat": 1.8}, {"branch": 3, "at": "q = (1/7, 1/7, −1/9)", "equivalent_wavevectors": 4, "frequency_cm-1": 31, "speed_km_per_s": 3.5, "lifetime_ps": 10, "percent_of_heat": 1.8}, {"branch": 2, "at": "q = (0, 1/7, 1/9)", "equivalent_wavevectors": 4, "frequency_cm-1": 18, "speed_km_per_s": 2.3, "lifetime_ps": 22, "percent_of_heat": 1.7}, {"branch": 2, "at": "q = (1/7, 1/7, 0)", "equivalent_wavevectors": 4, "frequency_cm-1": 19, "speed_km_per_s": 2.3, "lifetime_ps": 22, "percent_of_heat": 1.7}], "heat_capacity_weighted_anharmonic_linewidth_percent_of_frequency": 2.2, "cubic_forces_at_classical_thermal_displacements_percent_of_harmonic": 20, "four_phonon_percent_of_heat_carrying_phonons_scattering": 15, "tunnelling_percent_of_conductivity": 15}, "structure": {"cell": {"a": 8.905, "b": 8.387, "c": 8.32, "beta": 112.99}, "sites": [["Sr", "4e", 0.3175, 0.186, 0.4519], ["Ca", "2a", 0, 0, 0], ["Ca", "4e", 0.277, 0.6522, 0.2826], ["Sb", "4e", 0.0053, 0.1234, 0.623], ["Sb", "4e", 0.4012, 0.5405, 0.6766]], "relaxed_in": "r²SCAN+rVV10", "starting_structure": "a guess, made by putting other elements into another crystal's structure, and relaxing or resizing it with learned potentials"}, "ground_state": {"method": "r²SCAN+rVV10", "program": "dft", "energy_above_hull_meV_per_atom": 0, "magnetic_order": "none"}, "notes_on_the_results": {"notes": ["The direction of the lowest principal value lies 27° from a.", "The conductivity would be 16% higher without four-phonon scattering, and unchanged in the relaxation-time approximation.", "Our own correction for the longest sound waves, which phono3py's mesh samples poorly, gives 12% of the conductivity.", "The grains' walls are taken to scatter every phonon. The conductivity in grains includes 0.13 W/(m K) of tunnelling, which was calculated again with the walls' scattering added to the modes' widths. The values by axis within one grain include tunnelling.", "Tunnelling isn't calculated again for the mean values without four-phonon scattering and with one isotope of each element, but is held at 0.13 W/(m K).", "By the fitted force constants, the lowest optical mode at Γ is 48 cm⁻¹, with 71% of its kinetic energy on Sb (51% on Sb1 and 20% on Sb2) and 23% on Sr; and the lowest mode of the waves that double the cell, at q = (1/2, 0, 0), is 35 cm⁻¹, with 51% of its kinetic energy on Sb (34% on Sb1 and 17% on Sb2) and 40% on Sr. Under 40 cm⁻¹ the fit can be off by tens of cm⁻¹, and can hide a weak instability. A mode can be low because its atoms are heavy, so these shares needn't show which atom is held most loosely.", "A separate calculation of its harmonic spectrum, by frozen waves, found no imaginary mode at its own wavevectors.", "The remaining notes are on the crystal's structure and ground state.", "In r²SCAN+rVV10, a gap as narrow as this crystal's is often half the real one, or less."]}, "run_times": {"this_property": ["Drawing of randomly displaced supercells: 1 s on 4 vCPUs (AMD EPYC).", "r²SCAN+rVV10 single point, 82 runs: from 28 s (54 atoms, 9 k-points) to 2.8 min (72 atoms, 18 k-points) on 16 vCPUs, summing to 1.8 h.", "r²SCAN DFPT permittivity and Born charges with their ground state (18 atoms, 72 k-points, further k-points of its own for the field's response): 4.5 min on 16 vCPUs (Intel Xeon).", "phono3py and FourPhonon, phonon Boltzmann transport with three-phonon scattering and randomly sampled four-phonon processes, after a fit of force constants to given forces (18 atoms, 441 three-phonon q-points): 8.6 min on 16 vCPUs (AMD EPYC).", "Together these used 32 vCPU-hours."]}}